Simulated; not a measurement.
{"property": "ideal tensile strength", "host": "CdS", "host_structure": "zinc-blende", "load": "tension along [1 0 0]", "series": ["Ideal strengths of zinc-blende CdS", "The ideal strength of zinc-blende crystals in tension along [1 0 0]"], "definition": "The crystal is stretched along [1 0 0], which is z, with its atoms and the other five stresses relaxed. The x axis is along [0 1 0]. The ideal strength is the first peak of the true stress against the engineering strain, along a path that keeps the cell's periodicity and the symmetry that the load leaves. It is an upper bound for a crystal with no defects, and real ones usually fail far below it.", "method": "r²SCAN, PBEsol and RPBE each relaxed the crystal and followed its own path, in VASP 6.6.1 (a patched build), in a cell of 2 atoms with 5,832 k-points and Gaussian smearing of 0.1 eV. All values are from plane waves to 600 eV and the PAW datasets Cd_GW and S_h. Stresses were corrected for the basis's Pulay stress. An optimiser of ours relaxed whatever the load's symmetry leaves free, until what was left should change the stress by about 1% or 0.02 GPa, though a point, even the peak, can be some 6% high where the crystal is about to give way. The highest point was then nudged, within that symmetry, and relaxed again more tightly. A fall of under 2% or 0.03 GPa isn't counted as a peak. The peak is the highest calculated point, so its strain can be off by half a step, and its stress can be about 2% low. HSE06 is a single point at r²SCAN's peak, on 125 k-points. Its stress is the slope of its energy along that path, with r²SCAN's change to the finer mesh added, so it only estimates its own peak. The runs had no spin, and at the highest stress a start from parallel moments found no lower state. r²SCAN's path was tested near its highest stress, and further back if it was unstable there. The test took the phonons by finite displacements (Phonopy), at the 16 wavevectors of a supercell of 32 atoms with 64 k-points, and long waves in every direction from the elastic constants under that stress. It misses instabilities at other wavevectors, and any that has healed by that strain. Wavevectors are in the conventional cell's reciprocal vectors. Gaps are those on the k-mesh. There is no spin–orbit coupling, zero-point motion or temperature.", "known_errors": "On the cases calculated so far, the main method missed its check against published measurements, most of them taken from abstracts or at second hand: the limit in tension should be at least the strength of the best whiskers, nanowires and sheets, and was 2.4 times that at the median of 31 axes. But it was over 10% below in 5, mostly fcc metals along [1 1 0], whose measurements are themselves doubtful. Over all, the order was right in 84% of the pairs whose measurements differ by over 30%. In a sample of cases, a finer k-mesh with less smearing moved most peaks by under 1%, but several metals' by up to 7%. Where a curve pauses, the mesh can also decide whether that pause counts as the first peak, and so change the value severalfold. Single points in a second code, our DFT code, on the same structures gave most peak stresses within 2%, and all over 1 GPa within 6%. Where PBEsol's peak was estimated in the same way as HSE06's, as a test, it missed that functional's own by 1% at the median, but by over 10% in a few cases.", "doubts": ["Some of these results are doubtful; see the notes after them."], "peak_stress_GPa": {"r2SCAN": 24.3, "PBEsol": 22.6, "RPBE": 18.9, "HSE06": 29.8}, "agreement": "The methods span 10.9 GPa, or 46% of their mean size.", "strain_at_the_peak_percent": {"r2SCAN": 52.5, "PBEsol": 47.5, "RPBE": 52.5}, "how_the_path_ends": {"r2SCAN, PBEsol and RPBE": "The stress passes through a smooth peak."}, "earlier_instability": "In r²SCAN the path becomes unstable at about 22.6% strain and 11.2 GPa, which is 46% of its highest stress, by a long elastic wave that runs along about (0.7, -0.7, 0) in x, y and z and moves the atoms along (0.7, 0.7, 0). Beyond that the crystal would leave this path. It may fail there, or turn into a less symmetric form that carries more, which wasn't followed.", "peak_stress_over_modulus_under_this_load_r2SCAN": 0.916, "unstrained_crystal": {"space_group": "F-43m (216)", "conventional_cell_to_which_the_indices_refer": {"r2SCAN": {"a_ang": 5.875}, "PBEsol": {"a_ang": 5.825}, "RPBE": {"a_ang": 6.008}}, "modulus_under_this_load_from_the_elastic_constants_r2SCAN_GPa": 26.6, "the_same_from_a_parabola_through_the_path's_first_three_points_r2SCAN_GPa": 25.6, "structure_r2SCAN": {"cell_ang": [[2.938, 2.938, 0.0], [0.0, 2.938, 2.938], [2.938, 0.0, 2.938]], "atoms_ang": ["Cd 0.000 0.000 0.000", "S 1.469 1.469 1.469"]}}, "path_r2SCAN": {"columns": ["strain_percent", "stress_GPa", "energy_meV_per_atom", "volume_change_percent", "strain_along_x_percent", "strain_along_y_percent", "the_Cd–S_bond_that_stretches_most_ang", "gap_eV"], "rows": ["0.0 | 0.01 | 0.0 | 0.0 | 0.0 | 0.0 | 2.544 | 1.54", "1.0 | 0.28 | 0.2 | 0.1 | -0.4 | -0.4 | 2.545 | 1.52", "2.5 | 0.72 | 1.4 | 0.3 | -1.1 | -1.1 | 2.548 | 1.49", "5.0 | 1.58 | 5.8 | 0.6 | -2.1 | -2.1 | 2.552 | 1.43", "7.5 | 2.58 | 13.6 | 0.9 | -3.1 | -3.1 | 2.558 | 1.37", "10.0 | 3.71 | 25.2 | 1.2 | -4.1 | -4.1 | 2.566 | 1.29", "12.5 | 4.97 | 40.9 | 1.6 | -5.0 | -5.0 | 2.574 | 1.2", "15.0 | 6.35 | 60.9 | 1.9 | -5.9 | -5.9 | 2.584 | 1.09", "17.5 | 7.84 | 85.6 | 2.3 | -6.7 | -6.7 | 2.596 | 0.96", "20.0 | 9.42 | 115.1 | 2.8 | -7.4 | -7.4 | 2.608 | 0.82", "22.5 | 11.1 | 149.6 | 3.4 | -8.1 | -8.1 | 2.623 | 0.66", "25.0 | 12.7 | 189.1 | 4.0 | -8.8 | -8.8 | 2.639 | 0.48", "27.5 | 14.4 | 233.6 | 4.8 | -9.3 | -9.3 | 2.656 | 0.28", "30.0 | 16.0 | 282.9 | 5.6 | -9.9 | -9.9 | 2.674 | 0.0", "32.5 | 17.6 | 336.7 | 6.5 | -10.3 | -10.3 | 2.694 | 0.0", "35.0 | 19.1 | 394.9 | 7.5 | -10.7 | -10.7 | 2.715 | 0.0", "37.5 | 20.4 | 456.8 | 8.6 | -11.1 | -11.1 | 2.736 | 0.0", "40.0 | 21.5 | 522.2 | 9.8 | -11.5 | -11.5 | 2.759 | 0.0", "42.5 | 22.5 | 590.4 | 10.9 | -11.8 | -11.8 | 2.782 | 0.0", "45.0 | 23.4 | 661.0 | 12.0 | -12.1 | -12.1 | 2.805 | 0.0", "47.5 | 23.9 | 733.2 | 13.1 | -12.4 | -12.4 | 2.829 | 0.0", "50.0 | 24.3 | 806.0 | 13.9 | -12.9 | -12.9 | 2.851 | 0.0", "52.5 | 24.3 | 878.5 | 13.9 | -13.6 | -13.6 | 2.87 | 0.0", "55.0 | 24.0 | 949.2 | 13.8 | -14.3 | -14.3 | 2.89 | 0.0", "57.5 | 22.4 | 1014.7 | 9.5 | -16.6 | -16.6 | 2.89 | 0.0"]}, "tests_of_stability_r2SCAN": {"columns": ["strain_percent", "lowest_phonon", "stiffness_of_the_softest_long_wave_GPa"], "rows": ["20.0 | 1.01 THz at q = (0, 0.5, -0.5) | 0.6", "25.0 | 0.95 THz at q = (0, 0.5, -0.5) | -0.5", "27.5 | 0.92 THz at q = (0, 0.5, -0.5) | -1.0", "30.0 | 0.90 THz at q = (0, 0.5, -0.5) | -1.4", "45.0 | 6.22i THz at q = (0, 1, 0) | -15.6"]}, "path_PBEsol_strain_percent_and_stress_GPa": "0.0 0.0; 1.0 0.29; 2.5 0.75; 5.0 1.61; 7.5 2.63; 10.0 3.74; 12.5 4.99; 15.0 6.34; 17.5 7.78; 20.0 9.31; 22.5 10.9; 25.0 12.5; 27.5 14.1; 30.0 15.6; 32.5 17.1; 35.0 18.5; 37.5 19.7; 40.0 20.8; 42.5 21.7; 45.0 22.3; 47.5 22.6; 50.0 22.3; 52.5 21.0", "path_RPBE_strain_percent_and_stress_GPa": "0.0 0.0; 1.0 0.29; 2.5 0.75; 5.0 1.6; 7.5 2.55; 10.0 3.59; 12.5 4.72; 15.0 5.92; 17.5 7.17; 20.0 8.47; 22.5 9.77; 25.0 11.1; 27.5 12.3; 30.0 13.5; 32.5 14.6; 35.0 15.6; 37.5 16.5; 40.0 17.2; 42.5 17.8; 45.0 18.3; 47.5 18.6; 50.0 18.8; 52.5 18.9; 55.0 18.7; 57.5 18.3", "at_the_highest_stress_r2SCAN": {"space_group": "I-4m2 (119)", "stresses_xx_yy_zz_yz_xz_xy_GPa_tension_positive": [0.0, 0.0, 24.3, 0.0, 0.0, 0.0], "bonds_in_the_cell_with_their_lengths_unstrained_and_here_ang": ["4 Cd–S: 2.54 to 2.87"], "structure": {"cell_ang": [[2.538, 2.538, 0.0], [0.0, 2.538, 4.48], [2.538, 0.0, 4.48]], "atoms_ang": ["Cd 0.000 0.000 0.000", "S 1.269 1.269 2.240"]}}, "gaps_there_on_HSE06's_mesh_eV": {"HSE06": 0.0, "r2SCAN": 0.0}, "notes_on_the_results": {"doubts": ["HSE06's estimate is rough, since on its coarser k-mesh the same estimate of r²SCAN's own stress is 7% off."]}, "run_times": ["r²SCAN relaxation of the crystal, in VASP (2 atoms): 193 s on 16 vCPUs (AMD EPYC).", "r²SCAN relaxations along the path, in VASP, 2 runs (2 atoms): 259 to 1,270 s each on 16 vCPUs (AMD EPYC).", "r²SCAN single point at the peak, and a trial of moments, in VASP (2 atoms): 306 s on 16 vCPUs (AMD EPYC).", "HSE06 single point at the peak, in VASP (2 atoms): 258 s on 32 vCPUs (AMD EPYC).", "r²SCAN single point at the peak, in VASP (2 atoms): 19 s on 16 vCPUs (Intel Xeon).", "r²SCAN phonons and stiffness of the unstrained crystal, in VASP (32 atoms): 1,858 s on 32 vCPUs (AMD EPYC).", "r²SCAN phonons and stiffness of the strained crystal, in VASP, 5 runs (32 atoms): 2,061 to 3,248 s each on 32 vCPUs (AMD EPYC, Intel Xeon).", "PBEsol relaxation of the crystal, in VASP (2 atoms): 32 s on 16 vCPUs (AMD EPYC).", "PBEsol relaxations along the path, in VASP (2 atoms): 562 s on 16 vCPUs (AMD EPYC).", "RPBE relaxation of the crystal, in VASP (2 atoms): 59 s on 16 vCPUs (AMD EPYC).", "RPBE relaxations along the path, in VASP (2 atoms): 708 s on 16 vCPUs (Intel Xeon)."]}